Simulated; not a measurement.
{"formula": "Y11Nb3O24", "space_group": "P1", "property": "surface energy and band edges", "of": {"face": "(1 1 1)", "terminations": ["O, with 2 O at 0.34 Å beneath it as cut", "O, with 2 O at 0.23 Å beneath it as cut"]}, "method": {"name": "r²SCAN on a slab", "program": "dft"}, "notes": ["The cut breaks 13.3 Y–O (2.24 to 2.36 Å) and 1.2 Nb–O (2.12 Å) bonds per nm², for the two new faces together.", "The slab's two sides differ, so its energy and stress are their means, and any pair of numbers is in the order of the terminations.", "The slab is bare and stoichiometric. A learned potential (PET-OMat) chose its cut.", "The remaining notes are on the crystal's structure and ground state.", "In a wide-gap oxide of Ti, V, Nb, Ta, Mo or W, the gap in r²SCAN is typically 0 to 15% below the measured edge of absorption, by our tests."], "caution": "Some of these results are doubtful; see the notes after them.", "values": {"mean_surface_energy_J_per_m2": null, "ionisation_energy_eV": null, "electron_affinity_eV": null}, "structure": {"cell": {"a": 8.298, "b": 8.341, "c": 8.4, "alpha": 70.84, "beta": 72.43, "gamma": 71.55}, "sites": [["Y", "1a", 0, 0, 0], ["Y", "1a", 0.0204, 0.8065, 0.6688], ["Y", "1a", 0.1928, 0.3597, 0.8846], ["Y", "1a", 0.2224, 0.1716, 0.547], ["Y", "1a", 0.3222, 0.9756, 0.2096], ["Y", "1a", 0.4964, 0.4984, 0.4829], ["Y", "1a", 0.5272, 0.3044, 0.1543], ["Y", "1a", 0.6888, 0.8657, 0.3792], ["Y", "1a", 0.715, 0.6658, 0.0452], ["Y", "1a", 0.8331, 0.4644, 0.6923], ["Y", "1a", 0.8868, 0.1964, 0.3512], ["Nb", "1a", 0.1001, 0.5956, 0.2815], ["Nb", "1a", 0.4001, 0.6835, 0.8271], ["Nb", "1a", 0.6059, 0.0815, 0.7666], ["O", "1a", 0.0108, 0.3782, 0.4073], ["O", "1a", 0.034, 0.2408, 0.7827], ["O", "1a", 0.0963, 0.1706, 0.1104], ["O", "1a", 0.1175, 0.0065, 0.4537], ["O", "1a", 0.1865, 0.802, 0.1727], ["O", "1a", 0.2107, 0.8894, 0.7831], ["O", "1a", 0.2713, 0.5255, 0.0262], ["O", "1a", 0.2862, 0.5992, 0.6936], ["O", "1a", 0.3163, 0.4416, 0.3597], ["O", "1a", 0.3969, 0.2278, 0.6747], ["O", "1a", 0.4436, 0.0749, 0.354], ["O", "1a", 0.4725, 0.1635, 0.9811], ["O", "1a", 0.5074, 0.8576, 0.8767], ["O", "1a", 0.5357, 0.7502, 0.2789], ["O", "1a", 0.5816, 0.6678, 0.6145], ["O", "1a", 0.6076, 0.5138, 0.9248], ["O", "1a", 0.6816, 0.417, 0.2542], ["O", "1a", 0.6988, 0.2913, 0.6364], ["O", "1a", 0.7441, 0.9874, 0.5636], ["O", "1a", 0.777, 0.0915, 0.1902], ["O", "1a", 0.8136, 0.9446, 0.8689], ["O", "1a", 0.9042, 0.7136, 0.1715], ["O", "1a", 0.9418, 0.5673, 0.8504], ["O", "1a", 0.9678, 0.6764, 0.486]], "relaxed_in": "r²SCAN", "starting_structure": "a guess, made by putting other elements into another crystal's structure, and relaxing or resizing it with learned potentials", "slab": {"atoms": 114, "thickness_A": 18.5, "surface_cell": {"a": 9.7, "b": 9.73, "gamma": 61.0}}}, "ground_state": {"method": "r²SCAN", "program": "dft", "energy_above_hull_meV_per_atom": 0, "magnetic_order": "none"}, "notes_on_the_results": {"notes": ["As cut, the slab has an electric field inside, from a polar cut or from charge that passes between its sides, and it wasn't relaxed. Another termination of this face needn't have one. Such a field tilts a slab's levels, and makes its energy depend on its thickness. So its figures are unreliable, and none is given as a value."], "on_the_method": {"known_error": "None applies, since it gives no value."}}, "run_times": {"this_property": ["The learned potential PET-OMat, first guess at the structure, which DFT may not use (38 atoms): 13 s on 4 vCPUs (AMD EPYC).", "The learned potential PET-OMat, screening and relaxations of candidate slabs, 8 runs: from 10 s (at most 128 atoms) to 7.3 min (at most 128 atoms, 12 faces) on 16 vCPUs (AMD EPYC), summing to 26 min.", "r²SCAN single point, 25 runs: from 20 s (38 atoms, 32 k-points) to 10 min (114 atoms, 36 k-points, cell with vacuum) on 16 vCPUs, summing to 77 min.", "r²SCAN single point, 3 runs (228 atoms, cell with vacuum): from 12 min to 24 min (both of those: 20 k-points) on 32 vCPUs (Intel Xeon), summing to 51 min.", "r²SCAN relaxation in a fixed cell, 6 runs (4 k-points, cell with vacuum): from 1.8 min (152 atoms, 5 steps) to 10 min (228 atoms, 8 steps) on 16 vCPUs (Intel Xeon), summing to 36 min.", "r²SCAN single point with band energies, 4 runs: from 28 s (38 atoms, 3×3×3 k-mesh, bands at 1 k-point) to 14 min (228 atoms, 4 k-points, bands at 14 k-points, cell with vacuum) on 16 vCPUs (Intel Xeon), summing to 38 min.", "r²SCAN single point with band energies (38 atoms, 12 k-points, bands at 1 k-point): 35 s on 4 vCPUs (Intel Xeon).", "HSE06 single point with band energies (38 atoms, 12 k-points, bands at 7 k-points): 2.1 min on 16 vCPUs (AMD EPYC).", "HSE06 single point, 3 runs (152 atoms, 1 k-point, cell with vacuum): 2.2 to 2.6 min each on 16 vCPUs (Intel Xeon), summing to 7.2 min.", "Together these used 77 vCPU-hours.", "These runs were for 7 cuts of its faces together."]}}